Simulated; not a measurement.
{"material": "Amm2 BaTiO₃(010) on Pnma MoO₃(100)", "family": "junctions of semiconductors and insulators", "design": {"substrate": "MoO3", "film": "BaTiO3 Amm2", "fit": 1}, "method": "One abrupt interface between two stoichiometric slabs in vacuum, at 0 K, with the film strained to the substrate. Indices are on the axes of each space group's standard setting. Each crystal was relaxed beforehand in r²SCAN+rVV10 in VASP. The learned potential PET-MAD ranked its faces and endings, and with D3 chose the arrangement, and but for magnetic metals and some other magnets set the film's thinning and inner displacements and each slab's far face, which DFT holds as they are. r²SCAN+rVV10 in our DFT code (PAW, 480 eV, dipole correction) relaxed up to 6 Å on each side of the interface, and the same atoms of each slab alone, for up to three pairs of endings. The values are those of the pair with the highest work of separation less the cost of its two cuts, which is the potential's less what the bare slabs gain in DFT. Band edges are those of the unstrained bulk crystals in HSE06, plus any spin–orbit shift from r²SCAN in VASP, lined up by the atoms' potentials in each slab's middle, and followed to the interface along any field there.", "check_against_measurements": {"summary": "The valence offsets were compared with published measurements on 103 pairs, whatever face was measured, and the conduction offsets on 40, many of them derived from measured gaps. They were 0.91 and 0.93 eV off (root mean square). Half of the valence offsets were within 0.38 eV, but 19 missed by over 1 eV, and the worst by 3.9 eV. Sorted afterwards, those with a face that is said to be made neutral by a partly filled plane, or with a warning of a field, did no better than predicting no change, and those with a gap of over 6 eV were about 1.2 eV off. The work and the dipole are unchecked. About a fifth of the library was added after this comparison: most of its magnets, ordered alloys and semimetals, every crystal of over 24 atoms, and those with Pr, Nd or a noble gas.", "properties": {"valence offset": {"bar": "missed, with a mean error in a change of 0.92 eV, against a bar of 0.35 and 1.76 for predicting no change", "least_change_taken_as_resolved": "0.95 eV"}, "conduction offset": {"bar": "missed, with a mean error in a change of 0.70 eV, against a bar of 0.35 and 1.42 for predicting no change", "least_change_taken_as_resolved": "0.95 eV"}}}, "warnings": ["Nothing tests how far the two crystals would react in time, or whether this interface could be grown. Other faces, endings or oxygen contents can give very different values."], "caution": "Some of these results are doubtful; see the notes after them.", "substrate": {"formula": "MoO3", "space_group": "Pnma", "lattice_lengths_A": [13.616, 3.687, 3.901], "face": "(100)", "cells_in_the_ending": 1, "outer_planes_before_relaxing": "O, MoO at 1.8 Å, O at 2.2 Å", "on_the_relaxed_bare_face": "each element's outermost atom lies at a depth of 0.0 Å for O and 1.7 Å for Mo", "hse06_gap_eV": 3.2, "r2scan_rvv10_gap_without_spin_orbit_coupling_eV": 2.25, "spin_orbit_coupling_included": true, "bare_ionisation_energy_eV": 9.58, "bare_electron_affinity_eV": 6.37}, "film": {"formula": "BaTiO3", "space_group": "Amm2", "lattice_lengths_A": [3.972, 5.668, 5.683], "face": "(010)", "cells_in_the_ending": 1, "outer_planes_before_relaxing": "O, BaTiO at 1.4 Å, O₂ at 2.8 Å (the cut goes through a plane of O₂, and leaves it partly filled, with O)", "on_the_relaxed_bare_face": "each element's outermost atom lies at a depth of 0.0 Å for O, 1.1 Å for Ba and 1.3 Å for Ti", "note": "The lattice lengths are the unstrained crystal's, and the bare levels the strained film's.", "hse06_gap_eV": 3.52, "r2scan_rvv10_gap_without_spin_orbit_coupling_eV": 2.44, "spin_orbit_coupling_included": true, "bare_ionisation_energy_eV": 7.13, "bare_electron_affinity_eV": 3.61}, "fit": "2 cells of BaTiO₃(010) on 3 of MoO₃(100), with [100] along [001], in 43.2 Å² and 142 atoms; the film is strained by −1.8% and −2.7% in the plane and +1.2% along its normal", "values": {"valence_offset_eV": 2.07, "conduction_offset_eV": 2.38, "work_of_separation_J_per_m2": 0.33, "shortest_distance_across_A": 2.76, "interface_dipole_eV": -0.37, "alignment": "staggered (type II), with the lower conduction edge in MoO₃ and the higher valence edge in BaTiO₃"}, "standard_errors": {}, "definitions": {"valence_offset_eV": "The film's valence edge less the substrate's.", "conduction_offset_eV": "The film's conduction edge less the substrate's.", "work_of_separation_J_per_m2": "The energy to part the interface into two relaxed slabs, with the film still strained.", "shortest_distance_across_A": "The shortest distance between an atom of the substrate and one of the film.", "interface_dipole_eV": "How far joining raises the film's levels against the substrate's, from where a common vacuum level puts them."}, "search": ["the learned potential PET-MAD, with D3's dispersion, relaxed 32 placings, and has a work of separation of 0.56 J/m² for this one", "MoO₃ ends, before relaxing and in one cell of its face, in O, MoO at 1.8 Å, O at 2.2 Å", "BaTiO₃ ends, before relaxing and in one cell of its face, in O, BaTiO at 1.4 Å, O₂ at 2.8 Å (the cut goes through a plane of O₂, and leaves it partly filled, with O)"], "other_endings": [], "bonding": "shortest distance across 2.76 Å (O–O, the film's atom first); contacts within 1.17 times their covalent radii and 0.7 Å of both atoms' shortest: Ba–O 4.6 per nm² at 2.93–2.96 Å", "structure": {"cell_A": [[0.0, 3.901, 0.0], [-11.061, 0.0, 0.0], [0.0, 0.0, 56.0]], "symbols": "O Mo O O O O Mo O O Mo O O O O Mo O O Mo O O O O Mo O O Mo O O O O Mo O O Mo O O O O Mo O O Mo O O O O Mo O O Mo O O O O Mo O O Mo O O O O Mo O O Mo O O O O Mo O O Ba Ti O O O Ba Ti O O O Ba Ti O O O Ba Ti O O O Ba Ti O O O Ba Ti O O O Ba Ti O O O Ba Ti O O O Ba Ti O O O Ba Ti O O O Ba Ti O O O Ba Ti O O O Ba Ti O O O Ba Ti O O", "substrate_atoms": 72, "positions_from_the_learned_potential_A": [[-6.45, 0.11, 7.33], [-6.45, 0.28, 8.99], [-6.46, 2.02, 9.2], [-4.61, 3.89, 9.53], [-6.46, 0.0, 11.36], [-4.61, 1.88, 11.66], [-4.61, 3.61, 11.89], [-4.61, 3.77, 13.56], [-6.45, 1.82, 14.15], [-6.45, 1.65, 15.82], [-6.45, 3.82, 16.04], [-4.61, 1.95, 16.35], [-6.45, 1.95, 18.17], [-4.61, 0.08, 18.48], [-4.61, 2.25, 18.7], [-4.61, 2.08, 20.36], [-6.45, 0.13, 20.96], [-6.47, 0.28, 22.62], [-6.45, 2.01, 22.86], [-4.59, 3.89, 23.21], [-6.48, 3.89, 24.95], [-4.61, 1.87, 25.3], [-4.62, 3.59, 25.48], [-4.85, 3.8, 27.14], [-2.77, 0.11, 7.33], [-2.77, 0.28, 8.99], [-2.77, 2.02, 9.2], [-0.93, 3.89, 9.53], [-2.77, 0.0, 11.36], [-0.93, 1.88, 11.66], [-0.92, 3.61, 11.89], [-0.92, 3.77, 13.56], [-2.77, 1.82, 14.15], [-2.77, 1.65, 15.82], [-2.77, 3.82, 16.04], [-0.92, 1.95, 16.35], [-2.77, 1.95, 18.17], [-0.92, 0.08, 18.48], [-0.92, 2.25, 18.7], [-0.92, 2.08, 20.36], [-2.77, 0.13, 20.96], [-2.75, 0.28, 22.62], [-2.76, 2.01, 22.88], [-0.92, 3.88, 23.19], [-2.74, 3.88, 25.14], [-0.92, 1.87, 25.47], [-0.92, 3.59, 25.69], [-0.98, 3.76, 27.37], [-10.14, 0.11, 7.33], [-10.14, 0.28, 8.99], [-10.14, 2.02, 9.2], [-8.3, 3.89, 9.53], [-10.14, 0.0, 11.36], [-8.3, 1.88, 11.66], [-8.3, 3.61, 11.89], [-8.3, 3.77, 13.56], [-10.14, 1.82, 14.15], [-10.14, 1.65, 15.82], [-10.14, 3.82, 16.04], [-8.3, 1.95, 16.35], [-10.14, 1.95, 18.17], [-8.3, 0.08, 18.48], [-8.3, 2.25, 18.7], [-8.3, 2.08, 20.36], [-10.14, 0.13, 20.96], [-10.14, 0.27, 22.62], [-10.15, 2.0, 22.89], [-8.32, 3.89, 23.15], [-10.14, 3.88, 25.21], [-8.3, 1.87, 25.43], [-8.25, 3.6, 25.64], [-7.99, 3.76, 27.29], [-4.2, 1.87, 48.67], [-5.56, 3.82, 47.62], [-3.01, 1.87, 47.4], [-2.64, 3.82, 47.5], [-4.13, 1.86, 45.99], [-1.31, 1.86, 46.07], [-2.81, 3.83, 44.57], [-0.13, 1.89, 44.62], [-5.53, 3.81, 44.62], [-1.37, 1.86, 43.19], [-4.13, 1.86, 43.16], [-5.58, 3.84, 41.74], [-2.88, 1.92, 41.74], [-2.76, 3.81, 41.74], [-4.13, 1.86, 40.32], [-1.37, 1.86, 40.29], [-2.82, 3.84, 38.87], [-0.11, 1.92, 38.87], [-5.53, 3.81, 38.87], [-1.37, 1.86, 37.45], [-4.13, 1.86, 37.42], [-5.58, 3.84, 36.0], [-2.88, 1.92, 36.0], [-2.76, 3.81, 36.0], [-4.14, 1.87, 34.64], [-1.39, 1.87, 34.55], [-2.84, 3.83, 33.18], [-0.15, 1.89, 33.1], [-5.55, 3.82, 33.17], [-1.32, 1.88, 31.68], [-4.15, 1.87, 31.82], [-5.63, 3.83, 29.85], [-3.04, 1.88, 30.4], [-2.7, 3.83, 30.32], [-4.21, 1.88, 29.12], [-9.73, 1.87, 48.67], [-0.03, 3.82, 47.62], [-8.54, 1.87, 47.4], [-8.17, 3.82, 47.5], [-9.66, 1.86, 45.99], [-6.84, 1.86, 46.07], [-8.34, 3.83, 44.57], [-5.66, 1.89, 44.62], [-11.06, 3.81, 44.62], [-6.9, 1.86, 43.19], [-9.66, 1.86, 43.16], [-0.05, 3.84, 41.74], [-8.41, 1.92, 41.74], [-8.29, 3.81, 41.74], [-9.66, 1.86, 40.32], [-6.9, 1.86, 40.29], [-8.35, 3.84, 38.87], [-5.64, 1.92, 38.87], [-11.06, 3.81, 38.87], [-6.9, 1.86, 37.45], [-9.66, 1.86, 37.42], [-0.05, 3.84, 36.0], [-8.41, 1.92, 36.0], [-8.29, 3.81, 36.0], [-9.67, 1.87, 34.64], [-6.93, 1.87, 34.54], [-8.36, 3.83, 33.16], [-5.69, 1.89, 33.07], [-0.01, 3.82, 33.16], [-6.84, 1.88, 31.64], [-9.68, 1.87, 31.8], [-0.09, 3.83, 30.03], [-8.58, 1.88, 30.37], [-8.24, 3.83, 30.31], [-9.77, 1.88, 29.1]], "relaxed_positions_A": [[-6.45, 0.11, 7.33], [-6.45, 0.28, 8.99], [-6.46, 2.02, 9.2], [-4.61, 3.89, 9.53], [-6.46, 0.0, 11.36], [-4.61, 1.88, 11.66], [-4.61, 3.61, 11.89], [-4.61, 3.77, 13.56], [-6.45, 1.82, 14.15], [-6.45, 1.65, 15.82], [-6.45, 3.82, 16.04], [-4.61, 1.95, 16.35], [-6.45, 1.95, 18.17], [-4.61, 0.08, 18.48], [-4.61, 2.25, 18.7], [-4.61, 2.08, 20.36], [-6.45, 0.13, 20.96], [-6.46, 0.31, 22.62], [-6.46, 2.04, 22.83], [-4.6, 3.91, 23.15], [-6.46, 3.9, 24.9], [-4.61, 1.88, 25.28], [-4.63, 3.61, 25.48], [-4.84, 3.79, 27.13], [-2.77, 0.11, 7.33], [-2.77, 0.28, 8.99], [-2.77, 2.02, 9.2], [-0.93, 3.89, 9.53], [-2.77, 0.0, 11.36], [-0.93, 1.88, 11.66], [-0.92, 3.61, 11.89], [-0.92, 3.77, 13.56], [-2.77, 1.82, 14.15], [-2.77, 1.65, 15.82], [-2.77, 3.82, 16.04], [-0.92, 1.95, 16.35], [-2.77, 1.95, 18.17], [-0.92, 0.08, 18.48], [-0.92, 2.25, 18.7], [-0.92, 2.08, 20.36], [-2.77, 0.13, 20.96], [-2.76, 0.3, 22.62], [-2.76, 2.03, 22.85], [-0.92, 3.9, 23.19], [-2.77, 3.9, 25.03], [-0.93, 1.88, 25.35], [-0.93, 3.62, 25.56], [-0.95, 3.78, 27.23], [-10.14, 0.11, 7.33], [-10.14, 0.28, 8.99], [-10.14, 2.02, 9.2], [-8.3, 3.89, 9.53], [-10.14, 0.0, 11.36], [-8.3, 1.88, 11.66], [-8.3, 3.61, 11.89], [-8.3, 3.77, 13.56], [-10.14, 1.82, 14.15], [-10.14, 1.65, 15.82], [-10.14, 3.82, 16.04], [-8.3, 1.95, 16.35], [-10.14, 1.95, 18.17], [-8.3, 0.08, 18.48], [-8.3, 2.25, 18.7], [-8.3, 2.08, 20.36], [-10.14, 0.13, 20.96], [-10.15, 0.3, 22.62], [-10.16, 2.03, 22.85], [-8.31, 3.91, 23.15], [-10.15, 3.9, 25.05], [-8.3, 1.88, 25.31], [-8.28, 3.62, 25.52], [-8.08, 3.78, 27.17], [-4.22, 1.87, 48.6], [-5.58, 3.82, 47.54], [-3.03, 1.87, 47.32], [-2.66, 3.82, 47.43], [-4.16, 1.86, 45.91], [-1.33, 1.86, 46.0], [-2.84, 3.83, 44.5], [-0.16, 1.89, 44.55], [-5.55, 3.81, 44.54], [-1.39, 1.86, 43.11], [-4.16, 1.86, 43.08], [-5.61, 3.84, 41.66], [-2.9, 1.92, 41.66], [-2.79, 3.81, 41.66], [-4.16, 1.86, 40.24], [-1.39, 1.86, 40.21], [-2.84, 3.84, 38.79], [-0.14, 1.92, 38.79], [-5.55, 3.81, 38.79], [-1.39, 1.86, 37.37], [-4.16, 1.86, 37.34], [-5.61, 3.84, 35.92], [-2.9, 1.92, 35.92], [-2.79, 3.81, 35.92], [-4.16, 1.87, 34.53], [-1.41, 1.87, 34.45], [-2.83, 3.83, 33.09], [-0.15, 1.89, 33.05], [-5.55, 3.82, 33.05], [-1.31, 1.87, 31.58], [-4.15, 1.87, 31.69], [-5.57, 3.83, 30.0], [-3.0, 1.88, 30.3], [-2.66, 3.83, 30.21], [-4.16, 1.87, 29.0], [-9.75, 1.87, 48.6], [-0.05, 3.82, 47.54], [-8.56, 1.87, 47.32], [-8.19, 3.82, 47.43], [-9.69, 1.86, 45.91], [-6.86, 1.86, 46.0], [-8.37, 3.83, 44.5], [-5.69, 1.89, 44.55], [-11.08, 3.81, 44.54], [-6.92, 1.86, 43.11], [-9.69, 1.86, 43.08], [-0.08, 3.84, 41.66], [-8.43, 1.92, 41.66], [-8.32, 3.81, 41.66], [-9.69, 1.86, 40.24], [-6.92, 1.86, 40.21], [-8.37, 3.84, 38.79], [-5.67, 1.92, 38.79], [-11.08, 3.81, 38.79], [-6.92, 1.86, 37.37], [-9.69, 1.86, 37.34], [-0.08, 3.84, 35.92], [-8.43, 1.92, 35.92], [-8.32, 3.81, 35.92], [-9.69, 1.87, 34.53], [-6.94, 1.87, 34.45], [-8.36, 3.83, 33.08], [-5.68, 1.88, 33.03], [-0.02, 3.82, 33.06], [-6.84, 1.87, 31.57], [-9.68, 1.88, 31.67], [-0.04, 3.83, 30.02], [-8.54, 1.88, 30.27], [-8.2, 3.83, 30.2], [-9.71, 1.88, 28.97]], "largest_force_eV_per_A": 0.03}, "notes_on_the_results": {"warnings": ["BaTiO₃'s bare levels, and so the dipole, are those of its partly filled plane, and may be far from a real surface's. So may the line-up, where the crystals hardly bond."]}, "run_times": ["structure search with the learned potential PET-MAD and D3 (142 atoms): 884 s on 16 vCPUs (AMD EPYC).", "r²SCAN+rVV10 potentials and edges of a bulk crystal in our DFT code, 2 runs (5 to 16 atoms): 6 to 17 s each on 16 vCPUs (AMD EPYC, Intel Xeon).", "HSE06 band edges of a bulk crystal in our DFT code, 2 runs (5 to 16 atoms): 13 to 19 s each on 16 vCPUs (Intel Xeon).", "r²SCAN+rVV10 relaxation of a slab in our DFT code, 3 runs (70 to 142 atoms): 71 to 560 s each on 16 vCPUs (Intel Xeon).", "r²SCAN+rVV10 single point of a slab in our DFT code, 3 runs (70 to 142 atoms): 29 to 302 s each on 16 vCPUs (AMD EPYC)."]}